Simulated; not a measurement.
{"formula": "CuAs10", "space_group": "P-1", "property": "orbital make-up of the electronic states", "method": {"name": "r²SCAN+rVV10, with Löwdin's projections of the states", "program": "our DFT code", "known_error": "In our tests on 61 crystals, our DFT code and VASP agreed within 0.05 eV on a centre and 1 point on a share nine times in ten, but another choice of orbitals often changes a share by 10 to 60% of itself, and typically moves a centre by 0.1 eV, or by 0.3 for an early metal's d and 0.7 for a metal's p."}, "notes": ["Our DFT code projects the states on free atoms' orbitals, made orthogonal by Löwdin's method, and our own script averages over energy, so counts and shares are approximate.", "A shell's centre is the mean energy of the middle 80% of its filled states, over all its element's atoms, and its marks are the means around their 10% and 90% points. Its count includes its share of the bonds, so a formally empty shell has one too.", "Energies are from the valence-band top, and states are counted down to −12 eV, or −17 for As 4s and As 4p. A shell may have gaps between its marks, so its centre is a mean and needn't be a level. Weight in a distant band can pull a mark far out, and the centre too.", "The shares of the highest filled and the lowest empty state are means over any states that are degenerate with them. Those within 0.3 eV can differ, since a flatter band nearby can outweigh that state.", "The rest of the states lies in shells that aren't named, such as most elements' outer s, or in no orbital, as between the atoms. Most metals' empty p shells aren't projected on, so their neighbours' counts and shares take in part of that weight."], "caution": "The crystal's structure or ground state is in some doubt; see the notes after the results.", "structure": {"cell": {"a": 7.566, "b": 12.126, "c": 12.415, "alpha": 70.98, "beta": 84.35, "gamma": 84.87}, "sites": [["Cu", "2i", 0.2247, 0.325, 0.2495], ["Cu", "2i", 0.2303, 0.6139, 0.9601], ["As", "2i", 0.039, 0.8134, 0.4176], ["As", "2i", 0.0392, 0.0448, 0.1882], ["As", "2i", 0.0453, 0.3249, 0.9577], ["As", "2i", 0.0536, 0.5931, 0.6951], ["As", "2i", 0.1584, 0.385, 0.7547], ["As", "2i", 0.1645, 0.121, -0.008], ["As", "2i", 0.1704, 0.616, 0.4969], ["As", "2i", 0.1847, 0.8482, 0.226], ["As", "2i", 0.213, 0.9372, 0.486], ["As", "2i", 0.2378, 0.707, 0.7589], ["As", "2i", 0.2269, 0.116, 0.2989], ["As", "2i", 0.2379, 0.4088, 0.0482], ["As", "2i", 0.4774, 0.9208, 0.7858], ["As", "2i", 0.485, 0.6573, 0.0299], ["As", "2i", 0.4875, 0.148, 0.5479], ["As", "2i", 0.4812, 0.4001, 0.7635], ["As", "2i", 0.4892, 0.3871, 0.2908], ["As", "2i", 0.4953, 0.1288, 0.7492], ["As", "2i", 0.49, 0.6419, 0.5064], ["As", "2i", 0.4843, 0.1334, 0.0106]], "relaxed_in": "r²SCAN+rVV10", "starting_structure": "a guess, made by putting other elements into another crystal's structure, and relaxing or resizing it with learned potentials"}, "values": {"filled_shells": {"Cu 3d": {"electrons_per_atom": 9.7, "centre_eV": -2.71, "lower_mark_eV": -3.9, "upper_mark_eV": -1.4}, "As 4s": {"electrons_per_atom": 1.7, "centre_eV": -10.92, "lower_mark_eV": -14.2, "upper_mark_eV": -4.9}, "As 4p": {"electrons_per_atom": 3.3, "centre_eV": -3.66, "lower_mark_eV": -9.2, "upper_mark_eV": -1.1}}, "shares_within_0.3_eV_of_the_valence_band_top_percent": {"As 4p": 79, "Cu 3d": 14, "As 4s": 4, "the rest": 3}, "shares_within_0.3_eV_of_the_conduction_band_bottom_percent": {"As 4p": 77, "As 4s": 15, "Cu 3d": 1, "the rest": 7}, "shares_of_the_highest_filled_state_percent": {"As 4p": 81, "Cu 3d": 13, "As 4s": 3, "the rest": 3}, "shares_of_the_lowest_empty_state_percent": {"As 4p": 78, "As 4s": 14, "Cu 3d": 1, "the rest": 7}}, "ground_state": {"method": "r²SCAN+rVV10", "program": "our DFT code", "energy_above_hull_meV_per_atom": 4, "magnetic_order": "none"}, "notes_on_the_results": {"notes": ["The remaining notes are on the crystal's structure and ground state.", "The crystal's relaxation moved far from the starting structure.", "At its size, the gap in r²SCAN+rVV10 is typically 20 to 40% too narrow, by our tests, and can be under half the real one."]}, "run_times": {"this_property": ["Our DFT code, r²SCAN+rVV10 single point with density of states (44 atoms, 36 k-points, 200-point k-mesh for the density of states): 9.0 min on 16 vCPUs (Intel Xeon)."]}}